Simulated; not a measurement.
{"formula": "CaAlSiN3", "space_group": "P2_1", "property": "phonon spectrum", "method": {"name": "harmonic phonons by finite displacements in r²SCAN", "program": "The DFT code for the forces and phonopy 4.13 for the interpolation, with our own scripts for the force constants and sums", "known_error": "In our tests of r²SCAN on insulators without moments, the highest optical frequency at Γ, without any longitudinal shift, was typically 1.3% from the measured one (91 crystals) and the entropy at 298 K 1.2% (62), with nine in ten within about 6 and 4%, but one soft polar mode was 30% too low."}, "notes": ["The force constants are from frozen waves at 8 distinct wavevectors, on a superlattice that is at least 10 Å across.", "The LO–TO splitting is from Born charges and ε∞ found by perturbation theory with r²SCAN.", "The optical frequencies at Γ are without the shift of the longitudinal modes.", "The sums over the modes are given whether or not the crystal survives to each temperature, and leave out anharmonicity and thermal expansion.", "An instability between the calculated wavevectors could be missed, as could a weak one to a uniform strain.", "The Debye temperature is that of a Debye spectrum with the same mean frequency, and can lie far from the usual one, which rests on the sound waves.", "The dispersion's lines are in the reciprocal axes of the conventional cell, and run from Γ up to the wave that doubles the primitive cell. A point with * is interpolated, which is least sure for the lowest branches, and can make a real mode imaginary. At ζ = 0 the longitudinal modes have their shift for that direction.", "Wavevectors q are in the reciprocal axes of the conventional cell.", "The remaining notes are on the crystal's structure and ground state.", "The gap in r²SCAN is typically 20 to 30% too narrow, by our tests."], "values": {"has_imaginary_modes": false, "highest_frequency_cm-1": 1025, "optical_frequencies_at_gamma_cm-1": [183, 195, 213, 226, 237, 263, 286, 318, 322, 331, 388, 401, 404, 419, 430, 433, 506, 508, 532, 556, 588, 594, 624, 703, 722, 727, 783, 842, 850, 871, 885, 910, 914], "highest_longitudinal_frequency_at_gamma_cm-1": 1025, "frequencies_at_zone_boundary_cm-1": {"q = (0, 0, 1/2)": [44, 128, 150, 151, 196, 233, 239, 240, 293, 311, 325, 327, 340, 343, 385, 410, 411, 437, 448, 455, 497, 535, 557, 580, 607, 630, 709, 729, 754, 789, 844, 851, 897, 904, 943, 998], "q = (1/2, 0, 0)": [86, 136, 164, 175, 192, 204, 238, 271, 280, 295, 303, 340, 359, 367, 387, 407, 417, 424, 460, 468, 496, 510, 578, 585, 600, 625, 708, 722, 754, 794, 846, 852, 892, 893, 960, 987], "q = (1/2, 0, 1/2)": [96, 141, 165, 179, 193, 207, 242, 272, 275, 278, 306, 330, 340, 343, 391, 415, 423, 441, 444, 467, 516, 527, 554, 597, 614, 622, 721, 724, 738, 796, 859, 869, 887, 896, 951, 963], "q = (1/2, 1/2, 1/2)": [133, 133, 170, 170, 211, 211, 257, 257, 285, 285, 318, 318, 382, 382, 404, 404, 414, 414, 445, 445, 483, 483, 604, 604, 626, 626, 724, 724, 780, 780, 866, 866, 901, 901, 939, 939], "q = (1/2, 1/2, 0)": [139, 139, 174, 174, 207, 207, 269, 269, 286, 286, 329, 329, 372, 372, 380, 380, 420, 420, 447, 447, 491, 491, 594, 594, 631, 631, 723, 723, 787, 787, 846, 846, 915, 915, 946, 946], "q = (0, 1/2, 0)": [140, 140, 154, 154, 189, 189, 263, 263, 276, 276, 298, 298, 334, 334, 371, 371, 454, 454, 482, 482, 522, 522, 598, 598, 607, 607, 720, 720, 798, 798, 860, 860, 890, 890, 929, 929], "q = (0, 1/2, 1/2)": [159, 159, 168, 168, 222, 222, 264, 264, 280, 280, 323, 323, 338, 338, 398, 398, 414, 414, 443, 443, 500, 500, 598, 598, 632, 632, 723, 723, 786, 786, 841, 841, 906, 906, 959, 959]}, "dispersion_cm-1": {"(ζ, 0, 0)": {"ζ = 0": [0, 0, 0, 183, 195, 226, 227, 245, 263, 297, 318, 323, 331, 396, 401, 404, 419, 433, 456, 506, 508, 542, 556, 593, 594, 628, 703, 727, 744, 800, 848, 850, 871, 909, 914, 1008], "ζ = 1/4*": [82, 94, 143, 176, 201, 204, 223, 250, 276, 294, 300, 327, 344, 378, 394, 414, 426, 437, 451, 485, 505, 515, 578, 587, 597, 625, 705, 725, 749, 796, 847, 851, 878, 900, 940, 1000], "ζ = 1/2": [86, 136, 164, 175, 192, 204, 238, 271, 280, 295, 303, 340, 359, 367, 387, 407, 417, 424, 460, 468, 496, 510, 578, 585, 600, 625, 708, 722, 754, 794, 846, 852, 892, 893, 960, 987]}, "(0, ζ, 0)": {"ζ = 0": [0, 0, 0, 184, 197, 213, 237, 250, 265, 286, 321, 322, 332, 388, 404, 410, 420, 430, 450, 506, 524, 532, 565, 588, 594, 624, 712, 721, 783, 810, 842, 869, 885, 897, 910, 954], "ζ = 1/4*": [82, 96, 160, 176, 183, 194, 230, 249, 276, 278, 312, 323, 329, 359, 368, 396, 443, 449, 457, 498, 530, 538, 582, 587, 594, 618, 715, 719, 792, 805, 851, 866, 886, 895, 912, 948], "ζ = 1/2": [140, 140, 154, 154, 189, 189, 263, 263, 276, 276, 298, 298, 334, 334, 371, 371, 454, 454, 482, 482, 522, 522, 598, 598, 607, 607, 720, 720, 798, 798, 860, 860, 890, 890, 929, 929]}, "(0, 0, ζ)": {"ζ = 0": [0, 0, 0, 183, 195, 213, 226, 237, 263, 316, 318, 324, 331, 391, 401, 405, 419, 431, 433, 508, 528, 555, 556, 589, 594, 627, 703, 727, 747, 797, 848, 850, 871, 908, 914, 1018], "ζ = 1/4*": [67, 85, 156, 169, 187, 225, 232, 238, 269, 280, 285, 342, 346, 369, 383, 404, 426, 437, 452, 484, 514, 546, 559, 571, 614, 625, 706, 728, 751, 793, 845, 851, 882, 911, 925, 1009], "ζ = 1/2": [44, 128, 150, 151, 196, 233, 239, 240, 293, 311, 325, 327, 340, 343, 385, 410, 411, 437, 448, 455, 497, 535, 557, 580, 607, 630, 709, 729, 754, 789, 844, 851, 897, 904, 943, 998]}}, "density_of_states": {"bin_width_cm-1": 100, "percent_of_modes": [1, 12, 15, 15, 14, 10, 5, 10, 9, 8, 0]}, "mean_frequency_cm-1": 494, "mean_frequency_by_element_cm-1": {"Ca": 216, "Al": 445, "Si": 527, "N": 593}, "debye_temperature_of_the_mean_frequency_K": 948, "widest_gap_cm-1": 45, "branch_groups": [{"branches": 26, "range_cm-1": [0, 658], "kinetic_energy_percent": {"N": 39, "Ca": 23, "Al": 21, "Si": 18}}, {"branches": 4, "range_cm-1": [703, 815], "kinetic_energy_percent": {"N": 77, "Si": 11, "Al": 11}}, {"branches": 6, "range_cm-1": [838, 1025], "kinetic_energy_percent": {"N": 81, "Si": 16}}], "zero_point_energy_meV_per_atom": 91.9, "vibrational_free_energy_meV_per_atom": {"50 K": 92, "100 K": 91, "200 K": 86, "298 K": 76, "600 K": 13, "1000 K": -122}, "vibrational_entropy_J_per_K_mol_atoms": {"50 K": 0.4, "100 K": 2.1, "200 K": 7.5, "298 K": 12.9, "600 K": 26.3, "1000 K": 38.0}, "isochoric_heat_capacity_J_per_K_mol_atoms": {"50 K": 1.1, "100 K": 4.6, "200 K": 11.3, "298 K": 15.9, "600 K": 21.8, "1000 K": 23.7}, "isochoric_specific_heat_at_298_K_J_per_g_K": 0.696, "mean_on_site_force_constant_N_per_m": {"Ca": 130, "Al": 364, "Si": 547, "N": 341}, "rms_displacement_along_one_axis_at_298_K_Å": {"Ca": 0.079, "Al": 0.058, "Si": 0.054, "N": 0.068}, "rms_displacement_along_one_axis_at_0_K_Å": {"Ca": 0.047, "Al": 0.042, "Si": 0.039, "N": 0.052}, "rms_displacement_by_axis_at_298_K_Å": {"Ca": {"a": 0.085, "b": 0.072, "c": 0.081}, "Al": {"a": 0.058, "b": 0.057, "c": 0.059}, "Si": {"a": 0.055, "b": 0.052, "c": 0.053}, "N": {"a": 0.07, "b": 0.065, "c": 0.07}}}, "structure": {"cell": {"a": 5.648, "b": 5.043, "c": 5.662, "beta": 119.6}, "sites": [["Ca", "2a", 0.1905, 0, 0.0059], ["Al", "2a", 0.1683, 0.4686, 0.6528], ["Si", "2a", 0.4833, 0.9722, 0.6499], ["N", "2a", 0.1739, 0.1059, 0.5836], ["N", "2a", 0.2604, 0.5061, 0.0166], ["N", "2a", 0.4213, 0.6305, 0.5672]], "relaxed_in": "r²SCAN", "starting_structure": "a guess, made by putting other elements into another crystal's structure, and relaxing or resizing it with learned potentials"}, "ground_state": {"method": "r²SCAN", "program": "dft", "energy_above_hull_meV_per_atom": 0, "magnetic_order": "none"}, "notes_on_the_results": {"notes": ["The zone's boundary is listed only where a wave doubles the cell. The softest mode there has 35% of its kinetic energy on N, 35% on Ca, 15% on Si and 15% on Al. N moves furthest."]}, "run_times": {"this_property": ["r²SCAN single point, 163 runs: from 8 s (12 atoms, 64 k-points) to 27 s (24 atoms, 32 k-points) on 4 vCPUs (AMD EPYC), summing to 50 min.", "r²SCAN DFPT permittivity and Born charges with their ground state (12 atoms, 64 k-points, further k-points of its own for the field's response): 9 s on 16 vCPUs (AMD EPYC).", "phonopy, phonon spectrum and thermal properties from given force constants (12 atoms): 5 s on 4 vCPUs (AMD EPYC).", "phonopy, phonon density of states from given force constants (12 atoms): 3 s on 4 vCPUs (AMD EPYC).", "phonopy, phonon dispersion from given force constants (12 atoms): 2 s on 4 vCPUs (AMD EPYC).", "Together these used 3.4 vCPU-hours."]}}